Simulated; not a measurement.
{"reaction": "Ru(C2H5)Cp(CO)2 + AlCl3 → Ru(C2H5)Cl(CO)2 + AlCpCl2", "what": "Exchange of ligands in the gas: Cp on Ru changes places with Cl on the Al of AlCl3.", "abbreviations": {"Cp": "cyclopentadienyl, C5H5"}, "about": "One reaction of two uncharged molecules in the gas. The first is a precursor for atomic layer or chemical vapour deposition, a fragment of one or the product of its earlier exchanges, and the other a co-reactant, etchant, by-product or radical that it may meet. Such reactions run where doses overlap, and are only analogues of those on a surface. The reaction was listed by rule, so the same pair may react faster in another way, and its molecules may never have been made. Each is taken as a monomer, though some, such as BH3 and many of Al's, dimerise. Formulas show which atoms are joined, and no multiple bonds.", "method": {"program": "PySCF 2.15.1, in Gaussian basis sets with density fitting. Elements beyond Kr have scalar-relativistic core potentials, and lighter ones no relativity.", "search": "The learned potential OrbMol-v2 searched each molecule's shapes, conformers and spins. It sought the path from random guesses with the bonds half made, and by drawing the free molecules together, and followed each saddle down on both sides. Isomers of one complex are taken to interconvert freely.", "structures": "The lowest few forms of each molecule and the lowest path's saddles were relaxed in ωB97X-D3(BJ), in def2-TZVP with def2-SVP on C and H. So were that path's intermediates, and the reactants' complex and the deepest one where the potential binds them by over 34 kJ/mol, in one whole spin. That functional also gave the harmonic vibrations (by finite differences), the dipoles, the Mayer bond orders and the Hirshfeld charges, whose free atoms are spherical, spin-restricted Hartree–Fock ones. A structure that is marked as repeated is ωB97X-V's instead, as are its vibrations.", "energies": "Single points on those structures in def2-TZVPD, with no counterpoise correction. ωB97M-V is the main method, and each molecule has the spin that is lowest in it. Open shells are unrestricted, and so is a singlet saddle, pair's complex or molecule with a partly filled d shell, where ωB97X-D3(BJ) finds that lower. Those states were tested for stability only in that functional, from which the others start. The d⁰ molecules of Cr, Ru and Os were tested too, unless a doubt says otherwise, but are taken as open shells only where all four functionals prefer that by 8 kJ/mol or more, since exact exchange favours it. Other singlet molecules are restricted and untested. r²SCAN has no exact exchange, and usually puts barriers too low. Spin–orbit coupling is left out, but for the levels of free O, OH and halogen atoms, which are from separate first-order PBE0 runs in our DFT code.", "thermal_terms": "Ideal gases at 1 bar, of rigid rotors with unscaled harmonic vibrations, each in one conformer. The entropy of modes under about 100 cm⁻¹ is damped by Grimme's formula. All the methods share these terms.", "rates": "Transition-state theory from the free reactants over each saddle, with Eckart's tunnelling. That is in series with their meeting, as hard spheres 5 Å across, and with the products' parting, by detailed balance with such a meeting (or for a single product, with its falling apart at kT/h). They're forward rates, in the limit of high pressure, with any complex in a steady state. An error of 10 kJ/mol changes one eightfold at 300 °C. The shared entropies' error can be tenfold too, and isn't in the spread."}, "known_errors": ["Against measurements on small molecules, ωB97M-V missed three of our five marks. Its reaction enthalpies are off by 7 kJ/mol on average (8%) in 27 cases with no transition metal, which passed, and by 20 (24%) in 14 with one, which missed. Its 16 rates of abstraction are off threefold on average, which passed. Its 12 other rates are off twentyfold, and their changes between like cases by 106%, which missed. The worst are its only two of transition metals: Ti(NMe2)4 with NH3 is ten million times too slow, for no known reason, and Fe(CO)4 with H2, which changes spin, 20,000 times too fast. Its 20 activation energies are off by 7 kJ/mol (42%), which missed. In that order CCSD(T), which lacks that Ti case, is off by 6%, 16%, elevenfold, eightfold and 21%. Four more cases have no calculated rate. Nearly all the rates are of silanes and germanes, and none is of Mo, W, Ru, Rh or Ir, nor of an exchange between centres, a silylation, an addition to an oxo or a transfer of O.", "In 47 random cases with a rate, most of them small, a separate search from other random starts gave one over ten times higher in 1 (2%), by 300,000 times, and over ten times lower in 2.", "DFT refines only the potential's lowest saddle for a stage, unless that fails. "], "molecules": {"Ru(C2H5)Cp(CO)2": {"spin": "singlet", "reacting_bonds": ["Ru–C 2.25 Å, order 0.38; summed over that group's 5 donor atoms, 1.82"], "charges_e": ["Ru +0.33"], "dipole_D": 2.94, "symmetry_number": 1}, "AlCl3": {"spin": "singlet", "reacting_bonds": ["Al–Cl 2.07 Å, order 1.27"], "charges_e": ["Al +0.54"], "dipole_D": 0.0, "symmetry_number": 6}, "Ru(C2H5)Cl(CO)2": {"spin": "singlet", "reacting_bonds": ["Ru–Cl 2.32 Å, order 0.84"], "charges_e": ["Ru +0.35"], "dipole_D": 3.84, "symmetry_number": 1}, "AlCpCl2": {"spin": "singlet", "reacting_bonds": ["Al–C 2.19 Å, order 0.47; summed over that group's 5 donor atoms, 2.18"], "charges_e": ["Al +0.46"], "dipole_D": 4.17, "symmetry_number": 1}}, "reaction_enthalpy_at_298_K_kJ_mol": {"ωB97M-V": 156.2, "PW6B95-D3(BJ)": 137.5, "PBE0-D3(BJ)": 140.5, "r²SCAN-D4": 140.3, "range": "18.7 kJ/mol, 13% of their mean size", "signs": "agree"}, "of_which_zero_point_kJ_mol": -2.7, "ωB97M-V_reaction_free_energy_at_1_bar_kJ_mol": {"100 °C": 143.7, "200 °C": 140.2, "300 °C": 136.8, "400 °C": 133.3}, "paths": [{"whole_spin": "singlet", "tries": 80, "path": "The lowest found. A lower one may exist.", "stages": [{"saddle_between": "the reactants' complex and an intermediate with both the old and the new bonds, by descents in DFT", "imaginary_mode_cm-1": "51i", "enthalpy_over_the_free_reactants_at_298_K_kJ_mol": {"ωB97M-V": 38.9, "PW6B95-D3(BJ)": 34.8, "PBE0-D3(BJ)": 35.8, "r²SCAN-D4": 32.8, "range": "6.1 kJ/mol, 17% of their mean size", "signs": "agree"}, "of_which_zero_point_kJ_mol": 0.0, "entropy_at_298_K_J_mol_K": -186.0, "parting": ["Ru–C 2.27 Å, order 0.34; summed over that group's 5 donor atoms, 1.05", "Al–Cl 2.15 Å, order 0.91"], "forming": ["Ru–Cl 2.79 Å, order 0.30", "Al–C 2.06 Å, order 0.63; summed over that group's 5 donor atoms, 0.71"], "charge_on_the_first_reactants_atoms_e": 0.31, "structure_Å": "Ru 0.00 0.00 0.00; C 2.09 -0.23 0.12; H 2.58 0.69 -0.26; H 2.38 -0.29 1.18; C 2.63 -1.42 -0.66; H 2.27 -2.39 -0.28; H 2.36 -1.37 -1.73; H 3.74 -1.45 -0.62; C 0.14 -1.82 1.35; H 1.18 -1.97 1.63; C -0.81 -1.12 2.07; H -0.65 -0.60 3.01; C -2.14 -1.39 1.49; H -2.96 -1.69 2.16; C -1.88 -2.19 0.32; H -2.65 -2.56 -0.36; C -0.51 -2.40 0.18; H -0.03 -3.01 -0.58; C 0.34 0.60 -1.75; O 0.60 0.94 -2.80; C 0.30 1.71 0.64; O 0.50 2.75 1.06; Al -3.23 0.30 1.04; Cl -5.26 -0.30 0.93; Cl -2.50 0.88 -0.89; Cl -2.77 1.73 2.52"}, {"repeated": "So it was repeated in ωB97X-V, which gave any structure and vibrations here.", "no_barrier": "On the potential the free products can fall together into an intermediate with both the old and the new bonds with no barrier. ωB97X-V single points at 21 places on that approach, from +3 to -156 kJ/mol over those molecules in their lowest spins (with the zero of the first run), show none over 4 kJ/mol, though one between two of them wouldn't show, and that functional and basis tend to bind more than ωB97M-V does."}], "lowest_complexes_found": [{"what": "the reactants' complex", "enthalpy_over_the_free_reactants_at_298_K_kJ_mol": {"ωB97M-V": -58.7, "PW6B95-D3(BJ)": -59.3, "PBE0-D3(BJ)": -60.6, "r²SCAN-D4": -52.0, "range": "8.6 kJ/mol, 15% of their mean size", "signs": "agree"}, "entropy_at_298_K_J_mol_K": -172.7, "parting": ["Ru–C 2.23 Å, order 0.41; summed over that group's 5 donor atoms, 2.06", "Al–Cl 2.12 Å, order 1.11"], "forming": ["Ru–Cl 4.48 Å, order 0.00", "Al–C 4.18 Å, order 0.00"], "other_bonds_between_the_two": ["C–Al 2.28 Å, order 0.41", "H–Al 1.99 Å, order 0.18", "H–Al 2.09 Å, order 0.15"], "charge_on_the_first_reactants_atoms_e": 0.28}, {"what": "an intermediate with both the old and the new bonds", "enthalpy_over_the_free_reactants_at_298_K_kJ_mol": {"ωB97M-V": -19.5, "PW6B95-D3(BJ)": -25.3, "PBE0-D3(BJ)": -26.4, "r²SCAN-D4": -27.2, "range": "7.7 kJ/mol, 31% of their mean size", "signs": "agree"}, "entropy_at_298_K_J_mol_K": -180.4, "parting": ["Ru–C 2.62 Å, order 0.25; summed over that group's 5 donor atoms, 0.46", "Al–Cl 2.19 Å, order 0.82"], "forming": ["Ru–Cl 2.48 Å, order 0.45", "Al–C 1.99 Å, order 0.80; summed over that group's 5 donor atoms, 1.07"], "other_bonds_between_the_two": ["Ru–Cl 2.52 Å, order 0.42"], "charge_on_the_first_reactants_atoms_e": 0.09}]}], "rates": {"°C": [100, 200, 300, 400], "log10_rate_constant_cm3_per_molecule_and_s": {"ωB97M-V": [-29.8, -25.1, -22.0, -19.9], "PW6B95-D3(BJ)": [-27.1, -23.0, -20.3, -18.8], "PBE0-D3(BJ)": [-27.5, -23.3, -20.6, -19.0], "r²SCAN-D4": [-27.5, -23.3, -20.6, -18.8], "range": [2.7, 2.1, 1.7, 1.1]}, "ωB97M-V_log10_chance_per_collision": [-20.1, -15.5, -12.5, -10.4], "ωB97M-V_limited_at_300_°C_by": "the products' parting, so this is only a ceiling, and the need to line up can make the real rate far lower", "ωB97M-V_tunnelling_factor_at_the_highest_saddle": [1.0, 1.0, 1.0, 1.0]}, "run_times": ["search over shapes, conformers and spins, with the learned potential OrbMol-v2, 4 runs (4 to 22 atoms): 13 to 219 s each on 4 vCPUs (AMD EPYC).", "ωB97X-D3(BJ) relaxations and vibrations, and single points in four functionals, in PySCF, 3 runs (13 to 22 atoms): 547 to 4,046 s each on 8 vCPUs (AMD EPYC).", "ωB97X-D3(BJ) relaxations and vibrations, and single points in four functionals, in PySCF (4 atoms): 68 s on 4 vCPUs (AMD EPYC).", "search for a reaction's path, with the learned potential OrbMol-v2 (26 atoms): 1,505 s on 16 vCPUs (AMD EPYC).", "ωB97X-D3(BJ) saddle search and vibrations, and single points in four functionals, in PySCF (26 atoms): 12,318 s on 32 vCPUs (AMD EPYC).", "ωB97X-D3(BJ) single points along a path, and a saddle search from its top, in PySCF (26 atoms): 8,792 s on 32 vCPUs (AMD EPYC).", "ωB97X-V single points along a path, in PySCF (26 atoms): 3,436 s on 32 vCPUs (Intel Xeon).", "ωB97X-D3(BJ) relaxation of a complex, its vibrations, and single points in four functionals, in PySCF, 2 runs (26 atoms): 5,237 to 6,355 s each on 32 vCPUs (AMD EPYC, Intel Xeon)."]}